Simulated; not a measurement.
{"series": "Thermal ALD from Mo(N(CH3)2)4 and O2", "what_changes": "the film or its face", "about": "These values are gathered from the members' own records, and the series may have further members that aren't given here. A pair of members is compared in the methods that have both. The methods disagree on it if two put it in opposite orders, each by more than any stated margin, and it's otherwise too close to tell if one is within that margin. Signs are counted likewise. A percentage is null where the mean size is within the margin. Agreement between methods doesn't show that they're right.", "quantities": [{"quantity": "the lowest temperature at which the film grows, limited or not, in K", "methods_and_checks": ["Our own mean-field simulations of thermal ALD on one face of the film, every 25 °C from 50 to 650 °C, with rate constants from plane-wave DFT: rev-vdW-DF2's structures and vibrations, and each functional's single points. Doses are 10 Pa of the precursor for 2 s and 100 Pa of each co-reactant for 10 s. optB88-vdW is close kin to rev-vdW-DF2, and RPBE has no dispersion, which can give a molecule a false barrier to landing. The model has only the film's own surface and buries free carbon only where a quantity says so, so it can miss the decomposition that ends a real window. It assumes that by-products never return, so that an uphill cycle can run, that a dose of Si or B limits itself, and that just one layer of a compound film can react in a cycle, and mixes freely. It also assumes that H and a co-reactant's own species don't crowd the precursor's, though in DFT's layers they do. Many windows rest on that, so a note gives rev-vdW-DF2's value with shared crowding where it differs. Each cycle has its own list of steps, whose choice can change a carbon-bearing precursor's growth hundreds of times, and decide whether there is any. A full layer can jam, since a step's products need their whole size in it, which can give a false lack of growth. Growth can be very sensitive to those sizes: making one residue 7% smaller cut one cycle's a hundredfold, and giving fragments that differ only in H their own sizes, in place of one, moved some onsets by over 200 K, in several functionals alike. Growth counts as the film's where it's near its composition, the precursor doesn't go on depositing with its residues, and no one foreign solid stays favoured, with over one atom a nm² of its foreign elements on the face, through all the doses (in unlimited growth, the precursor's) of the last cycle, or of most of the last ones where they swing. One usually is after some dose, so a real film may be impure. Growth doesn't count as self-limited where a longer dose of the precursor, or of a co-reactant with Al or Zn, was found to raise the deposit steeply, to several layers. All four functionals put every checked deposition from a halide, a carbonyl or RuO4 too far uphill, by about half of its enthalpy's mean size, so a lack of growth, or etching, may be false even where they agree. This model missed our pass mark against published processes (70% of each outcome right, and temperatures within 50 K, better than guessing their median and 75% in order). So did an earlier version, whose cases guided its changes. It ran at its own doses, on flat faces, and is fitted to no case, but wasn't built blind to any. Growth counted, self-limited or not, at any temperature that the paper tried, unless one foreign solid stayed favoured. The figures are rev-vdW-DF2's. Its new cases are too few for a pass. Of 6 processes that grew the metal, it grew it in 3, but all of those are just old cases with one more dose. In 6 that grew an oxide or a nitride, it grew no metal, but nothing else either. For 7 precursors, its temperatures of decomposition were a mean 219 K from the published ones (42% of the absolute temperature; +162 K with its sign), or 120 K (23%; +40 K) if their carbon can become graphite, against 85 K for guessing their median. Many of the published ones are only upper bounds, and one is disputed. On the old cases, which are no test of the changes, it grew the metal in 19 of the 24 that did (RPBE in 4, and rev-vdW-DF2 in 2 if every adsorbate crowds every other), and wrongly in 3 of the 11 that didn't. It was off by 78 K (16%; +58 K) in 18 lowest reported temperatures of growth, against 47 K for guessing, and by 267 K (50%; +255 K) in 8 of decomposition, or 126 K (24%; +37 K) with graphite, against 86 K. Temperatures outside 50 to 650 °C count as those ends, and without graphite 9 of the 15 precursors didn't decompose below 650 °C. Most of the processes that grew the metal burn the ligands of Ru, Rh or Ir, and none confirms the model's growth from a chloride, or of a silicide or an aluminide. The model also missed our pass mark on published processes for Co, Cu, Ni, Pt, W and four nitrides, with no silicide or aluminide among them. They were listed beforehand, but the model was then changed after runs on closely related cycles, and a few weren't calculated. In rev-vdW-DF2 it grew the metal in 13 of 15 that did (7 if every adsorbate crowds every other, and 4 in RPBE), though two of those were only a Cu precursor's own decomposition. The count stayed at 13 until more of nitrogen's steps were added, which made it 14, but that came after these results had been seen, so the gain is no test. It grew the metal in just 2 of 12 more that had been set aside as poorer tests. It grew a conducting nitride in 2 of 10 that did, and only from 450 °C. Of 28 that gave an oxide, another nitride or nothing, it wrongly grew the conductor in 11 (4 with that crowding), and nothing in 14. With O₂ or O₃ as the only co-reactant, all 12 processes of Co, Cu, Ni and W really gave oxides, but it gave the metal in 7. It was off by a mean 122 K (23% of the absolute temperature; +89 K with its sign) in 11 lowest reported temperatures of growth, most of all on the nitrides, against 79 K for guessing their median. In 11 temperatures of decomposition, many only bounds and none on Cu or Ni, it was off by 264 K (51%; +264 K), or 135 K (26%; +84 K) with graphite, against 66 K. Those figures count as 650 °C the 2 that didn't grow below that, and the 7 that didn't decompose (1 with graphite)."], "members": [{"member": "Mo(110)", "note": "None up to 923 K in RPBE. With shared crowding, none. At 525 °C rev-vdW-DF2 favours solid MoO2 after O2, by 1.41 eV an atom. The model keeps such atoms on top, for another dose to remove, so a real film may be less pure, or that solid. With O2 or O3 alone, all 12 checked published processes of Co, Cu, Ni and W gave oxides, which can't grow in these cycles, so the growth of metallic Mo is probably false. The precursor's carbon has no sink in the model's main runs, so any that stays shuts the face, and limits the growth by assumption. A lack of deposition by the precursor alone, or a window's upper end, is therefore no sign that it's stable. In the other limit, if its carbon can also become graphite with no barrier, which may be too easy, the precursor alone first goes on depositing at 525 °C in rev-vdW-DF2. Only bare C atoms and chains become graphite, so any other fragments can jam the face, and delay that by over 100 K. Near or below the simulated amounts of O*, DFT's layers rebuild the face or react, so their saturation is unsure, and a real face may go on reacting.", "rev-vdW-DF2": 798.0, "r²SCAN+rVV10": 848.0, "optB88-vdW": 773.0}, {"member": "Mo(111)", "note": "None up to 923 K in RPBE. With shared crowding, none. The cycles already deposit from 573 K in rev-vdW-DF2 (solid MoO2), 623 K in r²SCAN+rVV10 (solid MoO2) and 598 K in optB88-vdW (solid MoO2), and only the favouring of that solid keeps this from counting. How much of it would form wasn't calculated. At 375 °C rev-vdW-DF2 favours solid MoC after Mo(N(CH3)2)4, by 0.30 eV an atom; and MoO2 after O2, by 1.53 eV an atom. The model keeps such atoms on top, for another dose to remove, so a real film may be less pure, or that solid. With O2 or O3 alone, all 12 checked published processes of Co, Cu, Ni and W gave oxides, which can't grow in these cycles, so the growth of metallic Mo is probably false. The precursor's carbon has no sink in the model's main runs, so any that stays shuts the face, and limits the growth by assumption. A lack of deposition by the precursor alone, or a window's upper end, is therefore no sign that it's stable. In the other limit, if its carbon can also become graphite with no barrier, which may be too easy, the precursor alone first goes on depositing at 225 °C in rev-vdW-DF2. Only bare C atoms and chains become graphite, so any other fragments can jam the face, and delay that by over 100 K. MoO3 leaves as fast as its vapour pressure in the model allows at 625 to 650 °C in rev-vdW-DF2; 350 to 375 °C in RPBE. That rate is an upper bound, and the pressure can be several powers of ten off, so any etching, onset or end of growth there is unsure. Up to 400 °C the film is etched as MoO3 in only some functionals (350 to 400 °C in RPBE), so that may be their error. At 350 °C that gas's vapour pressure is about 1e-16 Pa in rev-vdW-DF2, 1e-20 Pa in r²SCAN+rVV10, 1e-17 Pa in optB88-vdW and 1e-5 Pa in RPBE. Near or below the simulated amounts of N* and O*, DFT's layers rebuild the face or react, so their saturation is unsure, and a real face may go on reacting.", "rev-vdW-DF2": 623.0, "r²SCAN+rVV10": 673.0, "optB88-vdW": 648.0}, {"member": "Mo(321)", "note": "None up to 923 K in RPBE. With shared crowding, none. The cycles already deposit from 623 K in r²SCAN+rVV10 (solid MoO2), 623 K in optB88-vdW (solid MoO2) and 823 K in RPBE (solid Mo4O11), and only the favouring of that solid keeps this from counting. How much of it would form wasn't calculated. At 375 °C rev-vdW-DF2 favours solid MoC after Mo(N(CH3)2)4, by 0.31 eV an atom; and MoO2 after O2, by 1.53 eV an atom. The model keeps such atoms on top, for another dose to remove, so a real film may be less pure, or that solid. With O2 or O3 alone, all 12 checked published processes of Co, Cu, Ni and W gave oxides, which can't grow in these cycles, so the growth of metallic Mo is probably false. In the model all sites are alike, and each fragment and top has the best place that was found, so on this face every site can act as the step's edge, and the terraces have no paths of their own. The precursor's carbon has no sink in the model's main runs, so any that stays shuts the face, and limits the growth by assumption. A lack of deposition by the precursor alone, or a window's upper end, is therefore no sign that it's stable. In the other limit, if its carbon can also become graphite with no barrier, which may be too easy, the precursor alone first goes on depositing at 300 °C in rev-vdW-DF2. Only bare C atoms and chains become graphite, so any other fragments can jam the face, and delay that by over 100 K. Near or below the simulated amounts of C* and O*, DFT's layers rebuild the face or react, so their saturation is unsure, and a real face may go on reacting.", "rev-vdW-DF2": 623.0, "r²SCAN+rVV10": 673.0, "optB88-vdW": 648.0}], "agreement": {"margin": 25.0, "all methods": {"on_each_member's_sign": {"agree": 3, "disagree": 0}, "on_each_pair's_order": {"agree": 2, "disagree": 0, "too_close_to_tell": 1}}, "r²SCAN+rVV10 against rev-vdW-DF2": {"on_each_member's_sign": {"agree": 3, "disagree": 0}, "on_each_pair's_order": {"agree": 2, "disagree": 0, "too_close_to_tell": 1}, "mean_difference": 50.0, "mean_absolute_difference_as_percent_of_the_mean_size": 7.3, "mean_absolute_difference_in_changes_between_members_as_percent_of_their_mean_size": 0.0}, "optB88-vdW against rev-vdW-DF2": {"on_each_member's_sign": {"agree": 3, "disagree": 0}, "on_each_pair's_order": {"agree": 2, "disagree": 0, "too_close_to_tell": 1}, "mean_difference": 8.33, "mean_absolute_difference_as_percent_of_the_mean_size": 3.7, "mean_absolute_difference_in_changes_between_members_as_percent_of_their_mean_size": 28.6}}}, {"quantity": "the lowest temperature at which one dose of the precursor by itself leaves a C atom a nm² in broken ligands, in K", "methods_and_checks": ["Our own mean-field simulations of thermal ALD on one face of the film, every 25 °C from 50 to 650 °C, with rate constants from plane-wave DFT: rev-vdW-DF2's structures and vibrations, and each functional's single points. Doses are 10 Pa of the precursor for 2 s and 100 Pa of each co-reactant for 10 s. optB88-vdW is close kin to rev-vdW-DF2, and RPBE has no dispersion, which can give a molecule a false barrier to landing. The model has only the film's own surface and buries free carbon only where a quantity says so, so it can miss the decomposition that ends a real window. It assumes that by-products never return, so that an uphill cycle can run, that a dose of Si or B limits itself, and that just one layer of a compound film can react in a cycle, and mixes freely. It also assumes that H and a co-reactant's own species don't crowd the precursor's, though in DFT's layers they do. Many windows rest on that, so a note gives rev-vdW-DF2's value with shared crowding where it differs. Each cycle has its own list of steps, whose choice can change a carbon-bearing precursor's growth hundreds of times, and decide whether there is any. A full layer can jam, since a step's products need their whole size in it, which can give a false lack of growth. Growth can be very sensitive to those sizes: making one residue 7% smaller cut one cycle's a hundredfold, and giving fragments that differ only in H their own sizes, in place of one, moved some onsets by over 200 K, in several functionals alike. Growth counts as the film's where it's near its composition, the precursor doesn't go on depositing with its residues, and no one foreign solid stays favoured, with over one atom a nm² of its foreign elements on the face, through all the doses (in unlimited growth, the precursor's) of the last cycle, or of most of the last ones where they swing. One usually is after some dose, so a real film may be impure. Growth doesn't count as self-limited where a longer dose of the precursor, or of a co-reactant with Al or Zn, was found to raise the deposit steeply, to several layers. All four functionals put every checked deposition from a halide, a carbonyl or RuO4 too far uphill, by about half of its enthalpy's mean size, so a lack of growth, or etching, may be false even where they agree. This model missed our pass mark against published processes (70% of each outcome right, and temperatures within 50 K, better than guessing their median and 75% in order). So did an earlier version, whose cases guided its changes. It ran at its own doses, on flat faces, and is fitted to no case, but wasn't built blind to any. Growth counted, self-limited or not, at any temperature that the paper tried, unless one foreign solid stayed favoured. The figures are rev-vdW-DF2's. Its new cases are too few for a pass. Of 6 processes that grew the metal, it grew it in 3, but all of those are just old cases with one more dose. In 6 that grew an oxide or a nitride, it grew no metal, but nothing else either. For 7 precursors, its temperatures of decomposition were a mean 219 K from the published ones (42% of the absolute temperature; +162 K with its sign), or 120 K (23%; +40 K) if their carbon can become graphite, against 85 K for guessing their median. Many of the published ones are only upper bounds, and one is disputed. On the old cases, which are no test of the changes, it grew the metal in 19 of the 24 that did (RPBE in 4, and rev-vdW-DF2 in 2 if every adsorbate crowds every other), and wrongly in 3 of the 11 that didn't. It was off by 78 K (16%; +58 K) in 18 lowest reported temperatures of growth, against 47 K for guessing, and by 267 K (50%; +255 K) in 8 of decomposition, or 126 K (24%; +37 K) with graphite, against 86 K. Temperatures outside 50 to 650 °C count as those ends, and without graphite 9 of the 15 precursors didn't decompose below 650 °C. Most of the processes that grew the metal burn the ligands of Ru, Rh or Ir, and none confirms the model's growth from a chloride, or of a silicide or an aluminide. The model also missed our pass mark on published processes for Co, Cu, Ni, Pt, W and four nitrides, with no silicide or aluminide among them. They were listed beforehand, but the model was then changed after runs on closely related cycles, and a few weren't calculated. In rev-vdW-DF2 it grew the metal in 13 of 15 that did (7 if every adsorbate crowds every other, and 4 in RPBE), though two of those were only a Cu precursor's own decomposition. The count stayed at 13 until more of nitrogen's steps were added, which made it 14, but that came after these results had been seen, so the gain is no test. It grew the metal in just 2 of 12 more that had been set aside as poorer tests. It grew a conducting nitride in 2 of 10 that did, and only from 450 °C. Of 28 that gave an oxide, another nitride or nothing, it wrongly grew the conductor in 11 (4 with that crowding), and nothing in 14. With O₂ or O₃ as the only co-reactant, all 12 processes of Co, Cu, Ni and W really gave oxides, but it gave the metal in 7. It was off by a mean 122 K (23% of the absolute temperature; +89 K with its sign) in 11 lowest reported temperatures of growth, most of all on the nitrides, against 79 K for guessing their median. In 11 temperatures of decomposition, many only bounds and none on Cu or Ni, it was off by 264 K (51%; +264 K), or 135 K (26%; +84 K) with graphite, against 66 K. Those figures count as 650 °C the 2 that didn't grow below that, and the 7 that didn't decompose (1 with graphite)."], "members": [{"member": "Mo(110)", "note": "Perhaps lower in rev-vdW-DF2, r²SCAN+rVV10, optB88-vdW and RPBE. The precursor's carbon has no sink in the model's main runs, so any that stays shuts the face, and limits the growth by assumption. A lack of deposition by the precursor alone, or a window's upper end, is therefore no sign that it's stable. In the other limit, if its carbon can also become graphite with no barrier, which may be too easy, the precursor alone first goes on depositing at 525 °C in rev-vdW-DF2. Only bare C atoms and chains become graphite, so any other fragments can jam the face, and delay that by over 100 K.", "rev-vdW-DF2": 323.0, "r²SCAN+rVV10": 323.0, "optB88-vdW": 323.0, "RPBE": 323.0}, {"member": "Mo(111)", "note": "Perhaps lower in rev-vdW-DF2, r²SCAN+rVV10, optB88-vdW and RPBE. The precursor's carbon has no sink in the model's main runs, so any that stays shuts the face, and limits the growth by assumption. A lack of deposition by the precursor alone, or a window's upper end, is therefore no sign that it's stable. In the other limit, if its carbon can also become graphite with no barrier, which may be too easy, the precursor alone first goes on depositing at 225 °C in rev-vdW-DF2. Only bare C atoms and chains become graphite, so any other fragments can jam the face, and delay that by over 100 K. Near or below the simulated amounts of N*, DFT's layers rebuild the face or react, so their saturation is unsure, and a real face may go on reacting.", "rev-vdW-DF2": 323.0, "r²SCAN+rVV10": 323.0, "optB88-vdW": 323.0, "RPBE": 323.0}, {"member": "Mo(321)", "note": "Perhaps lower in rev-vdW-DF2, r²SCAN+rVV10, optB88-vdW and RPBE. In the model all sites are alike, and each fragment and top has the best place that was found, so on this face every site can act as the step's edge, and the terraces have no paths of their own. The precursor's carbon has no sink in the model's main runs, so any that stays shuts the face, and limits the growth by assumption. A lack of deposition by the precursor alone, or a window's upper end, is therefore no sign that it's stable. In the other limit, if its carbon can also become graphite with no barrier, which may be too easy, the precursor alone first goes on depositing at 300 °C in rev-vdW-DF2. Only bare C atoms and chains become graphite, so any other fragments can jam the face, and delay that by over 100 K. Near or below the simulated amounts of C*, DFT's layers rebuild the face or react, so their saturation is unsure, and a real face may go on reacting.", "rev-vdW-DF2": 323.0, "r²SCAN+rVV10": 323.0, "optB88-vdW": 323.0, "RPBE": 323.0}], "agreement": {"margin": 25.0, "all methods but RPBE": {"on_each_member's_sign": {"agree": 3, "disagree": 0}, "on_each_pair's_order": {"agree": 0, "disagree": 0, "too_close_to_tell": 3}}, "all methods": {"on_each_member's_sign": {"agree": 3, "disagree": 0}, "on_each_pair's_order": {"agree": 0, "disagree": 0, "too_close_to_tell": 3}}, "r²SCAN+rVV10 against rev-vdW-DF2": {"on_each_member's_sign": {"agree": 3, "disagree": 0}, "on_each_pair's_order": {"agree": 0, "disagree": 0, "too_close_to_tell": 3}, "mean_difference": 0.0, "mean_absolute_difference_as_percent_of_the_mean_size": 0.0, "mean_absolute_difference_in_changes_between_members_as_percent_of_their_mean_size": null}, "optB88-vdW against rev-vdW-DF2": {"on_each_member's_sign": {"agree": 3, "disagree": 0}, "on_each_pair's_order": {"agree": 0, "disagree": 0, "too_close_to_tell": 3}, "mean_difference": 0.0, "mean_absolute_difference_as_percent_of_the_mean_size": 0.0, "mean_absolute_difference_in_changes_between_members_as_percent_of_their_mean_size": null}, "RPBE against rev-vdW-DF2": {"on_each_member's_sign": {"agree": 3, "disagree": 0}, "on_each_pair's_order": {"agree": 0, "disagree": 0, "too_close_to_tell": 3}, "mean_difference": 0.0, "mean_absolute_difference_as_percent_of_the_mean_size": 0.0, "mean_absolute_difference_in_changes_between_members_as_percent_of_their_mean_size": null}}}, {"quantity": "the lowest temperature at which the precursor by itself goes on depositing if its carbon can also become graphite with no barrier, in K", "methods_and_checks": ["Our own mean-field simulations of thermal ALD on one face of the film, every 25 °C from 50 to 650 °C, with rate constants from plane-wave DFT: rev-vdW-DF2's structures and vibrations, and each functional's single points. Doses are 10 Pa of the precursor for 2 s and 100 Pa of each co-reactant for 10 s. optB88-vdW is close kin to rev-vdW-DF2, and RPBE has no dispersion, which can give a molecule a false barrier to landing. The model has only the film's own surface and buries free carbon only where a quantity says so, so it can miss the decomposition that ends a real window. It assumes that by-products never return, so that an uphill cycle can run, that a dose of Si or B limits itself, and that just one layer of a compound film can react in a cycle, and mixes freely. It also assumes that H and a co-reactant's own species don't crowd the precursor's, though in DFT's layers they do. Many windows rest on that, so a note gives rev-vdW-DF2's value with shared crowding where it differs. Each cycle has its own list of steps, whose choice can change a carbon-bearing precursor's growth hundreds of times, and decide whether there is any. A full layer can jam, since a step's products need their whole size in it, which can give a false lack of growth. Growth can be very sensitive to those sizes: making one residue 7% smaller cut one cycle's a hundredfold, and giving fragments that differ only in H their own sizes, in place of one, moved some onsets by over 200 K, in several functionals alike. Growth counts as the film's where it's near its composition, the precursor doesn't go on depositing with its residues, and no one foreign solid stays favoured, with over one atom a nm² of its foreign elements on the face, through all the doses (in unlimited growth, the precursor's) of the last cycle, or of most of the last ones where they swing. One usually is after some dose, so a real film may be impure. Growth doesn't count as self-limited where a longer dose of the precursor, or of a co-reactant with Al or Zn, was found to raise the deposit steeply, to several layers. All four functionals put every checked deposition from a halide, a carbonyl or RuO4 too far uphill, by about half of its enthalpy's mean size, so a lack of growth, or etching, may be false even where they agree. This model missed our pass mark against published processes (70% of each outcome right, and temperatures within 50 K, better than guessing their median and 75% in order). So did an earlier version, whose cases guided its changes. It ran at its own doses, on flat faces, and is fitted to no case, but wasn't built blind to any. Growth counted, self-limited or not, at any temperature that the paper tried, unless one foreign solid stayed favoured. The figures are rev-vdW-DF2's. Its new cases are too few for a pass. Of 6 processes that grew the metal, it grew it in 3, but all of those are just old cases with one more dose. In 6 that grew an oxide or a nitride, it grew no metal, but nothing else either. For 7 precursors, its temperatures of decomposition were a mean 219 K from the published ones (42% of the absolute temperature; +162 K with its sign), or 120 K (23%; +40 K) if their carbon can become graphite, against 85 K for guessing their median. Many of the published ones are only upper bounds, and one is disputed. On the old cases, which are no test of the changes, it grew the metal in 19 of the 24 that did (RPBE in 4, and rev-vdW-DF2 in 2 if every adsorbate crowds every other), and wrongly in 3 of the 11 that didn't. It was off by 78 K (16%; +58 K) in 18 lowest reported temperatures of growth, against 47 K for guessing, and by 267 K (50%; +255 K) in 8 of decomposition, or 126 K (24%; +37 K) with graphite, against 86 K. Temperatures outside 50 to 650 °C count as those ends, and without graphite 9 of the 15 precursors didn't decompose below 650 °C. Most of the processes that grew the metal burn the ligands of Ru, Rh or Ir, and none confirms the model's growth from a chloride, or of a silicide or an aluminide. The model also missed our pass mark on published processes for Co, Cu, Ni, Pt, W and four nitrides, with no silicide or aluminide among them. They were listed beforehand, but the model was then changed after runs on closely related cycles, and a few weren't calculated. In rev-vdW-DF2 it grew the metal in 13 of 15 that did (7 if every adsorbate crowds every other, and 4 in RPBE), though two of those were only a Cu precursor's own decomposition. The count stayed at 13 until more of nitrogen's steps were added, which made it 14, but that came after these results had been seen, so the gain is no test. It grew the metal in just 2 of 12 more that had been set aside as poorer tests. It grew a conducting nitride in 2 of 10 that did, and only from 450 °C. Of 28 that gave an oxide, another nitride or nothing, it wrongly grew the conductor in 11 (4 with that crowding), and nothing in 14. With O₂ or O₃ as the only co-reactant, all 12 processes of Co, Cu, Ni and W really gave oxides, but it gave the metal in 7. It was off by a mean 122 K (23% of the absolute temperature; +89 K with its sign) in 11 lowest reported temperatures of growth, most of all on the nitrides, against 79 K for guessing their median. In 11 temperatures of decomposition, many only bounds and none on Cu or Ni, it was off by 264 K (51%; +264 K), or 135 K (26%; +84 K) with graphite, against 66 K. Those figures count as 650 °C the 2 that didn't grow below that, and the 7 that didn't decompose (1 with graphite)."], "members": [{"member": "Mo(110)", "note": "No temperature can be given in RPBE. The precursor's carbon has no sink in the model's main runs, so any that stays shuts the face, and limits the growth by assumption. A lack of deposition by the precursor alone, or a window's upper end, is therefore no sign that it's stable. In the other limit, if its carbon can also become graphite with no barrier, which may be too easy, the precursor alone first goes on depositing at 525 °C in rev-vdW-DF2. Only bare C atoms and chains become graphite, so any other fragments can jam the face, and delay that by over 100 K.", "rev-vdW-DF2": 798.0, "r²SCAN+rVV10": 848.0, "optB88-vdW": 798.0}, {"member": "Mo(111)", "note": "No temperature can be given in RPBE. Perhaps lower in optB88-vdW. With shared crowding, 323 K. The precursor's carbon has no sink in the model's main runs, so any that stays shuts the face, and limits the growth by assumption. A lack of deposition by the precursor alone, or a window's upper end, is therefore no sign that it's stable. In the other limit, if its carbon can also become graphite with no barrier, which may be too easy, the precursor alone first goes on depositing at 225 °C in rev-vdW-DF2. Only bare C atoms and chains become graphite, so any other fragments can jam the face, and delay that by over 100 K. Near or below the simulated amounts of N*, DFT's layers rebuild the face or react, so their saturation is unsure, and a real face may go on reacting.", "rev-vdW-DF2": 498.0, "r²SCAN+rVV10": 523.0, "optB88-vdW": 323.0}, {"member": "Mo(321)", "note": "No temperature can be given in RPBE. With shared crowding, 323 K. In the model all sites are alike, and each fragment and top has the best place that was found, so on this face every site can act as the step's edge, and the terraces have no paths of their own. The precursor's carbon has no sink in the model's main runs, so any that stays shuts the face, and limits the growth by assumption. A lack of deposition by the precursor alone, or a window's upper end, is therefore no sign that it's stable. In the other limit, if its carbon can also become graphite with no barrier, which may be too easy, the precursor alone first goes on depositing at 300 °C in rev-vdW-DF2. Only bare C atoms and chains become graphite, so any other fragments can jam the face, and delay that by over 100 K. Near or below the simulated amounts of C*, DFT's layers rebuild the face or react, so their saturation is unsure, and a real face may go on reacting.", "rev-vdW-DF2": 573.0, "r²SCAN+rVV10": 573.0, "optB88-vdW": 573.0}], "agreement": {"margin": 25.0, "all methods": {"on_each_member's_sign": {"agree": 3, "disagree": 0}, "on_each_pair's_order": {"agree": 3, "disagree": 0}}, "r²SCAN+rVV10 against rev-vdW-DF2": {"on_each_member's_sign": {"agree": 3, "disagree": 0}, "on_each_pair's_order": {"agree": 3, "disagree": 0}, "mean_difference": 25.0, "mean_absolute_difference_as_percent_of_the_mean_size": 4.0, "mean_absolute_difference_in_changes_between_members_as_percent_of_their_mean_size": 16.7}, "optB88-vdW against rev-vdW-DF2": {"on_each_member's_sign": {"agree": 3, "disagree": 0}, "on_each_pair's_order": {"agree": 3, "disagree": 0}, "mean_difference": -58.3, "mean_absolute_difference_as_percent_of_the_mean_size": 9.4, "mean_absolute_difference_in_changes_between_members_as_percent_of_their_mean_size": 58.3}}}, {"quantity": "the width of the film's window of self-limited growth up to 400 °C, in K (25 for each temperature in it)", "methods_and_checks": ["Our own mean-field simulations of thermal ALD on one face of the film, every 25 °C from 50 to 650 °C, with rate constants from plane-wave DFT: rev-vdW-DF2's structures and vibrations, and each functional's single points. Doses are 10 Pa of the precursor for 2 s and 100 Pa of each co-reactant for 10 s. optB88-vdW is close kin to rev-vdW-DF2, and RPBE has no dispersion, which can give a molecule a false barrier to landing. The model has only the film's own surface and buries free carbon only where a quantity says so, so it can miss the decomposition that ends a real window. It assumes that by-products never return, so that an uphill cycle can run, that a dose of Si or B limits itself, and that just one layer of a compound film can react in a cycle, and mixes freely. It also assumes that H and a co-reactant's own species don't crowd the precursor's, though in DFT's layers they do. Many windows rest on that, so a note gives rev-vdW-DF2's value with shared crowding where it differs. Each cycle has its own list of steps, whose choice can change a carbon-bearing precursor's growth hundreds of times, and decide whether there is any. A full layer can jam, since a step's products need their whole size in it, which can give a false lack of growth. Growth can be very sensitive to those sizes: making one residue 7% smaller cut one cycle's a hundredfold, and giving fragments that differ only in H their own sizes, in place of one, moved some onsets by over 200 K, in several functionals alike. Growth counts as the film's where it's near its composition, the precursor doesn't go on depositing with its residues, and no one foreign solid stays favoured, with over one atom a nm² of its foreign elements on the face, through all the doses (in unlimited growth, the precursor's) of the last cycle, or of most of the last ones where they swing. One usually is after some dose, so a real film may be impure. Growth doesn't count as self-limited where a longer dose of the precursor, or of a co-reactant with Al or Zn, was found to raise the deposit steeply, to several layers. All four functionals put every checked deposition from a halide, a carbonyl or RuO4 too far uphill, by about half of its enthalpy's mean size, so a lack of growth, or etching, may be false even where they agree. This model missed our pass mark against published processes (70% of each outcome right, and temperatures within 50 K, better than guessing their median and 75% in order). So did an earlier version, whose cases guided its changes. It ran at its own doses, on flat faces, and is fitted to no case, but wasn't built blind to any. Growth counted, self-limited or not, at any temperature that the paper tried, unless one foreign solid stayed favoured. The figures are rev-vdW-DF2's. Its new cases are too few for a pass. Of 6 processes that grew the metal, it grew it in 3, but all of those are just old cases with one more dose. In 6 that grew an oxide or a nitride, it grew no metal, but nothing else either. For 7 precursors, its temperatures of decomposition were a mean 219 K from the published ones (42% of the absolute temperature; +162 K with its sign), or 120 K (23%; +40 K) if their carbon can become graphite, against 85 K for guessing their median. Many of the published ones are only upper bounds, and one is disputed. On the old cases, which are no test of the changes, it grew the metal in 19 of the 24 that did (RPBE in 4, and rev-vdW-DF2 in 2 if every adsorbate crowds every other), and wrongly in 3 of the 11 that didn't. It was off by 78 K (16%; +58 K) in 18 lowest reported temperatures of growth, against 47 K for guessing, and by 267 K (50%; +255 K) in 8 of decomposition, or 126 K (24%; +37 K) with graphite, against 86 K. Temperatures outside 50 to 650 °C count as those ends, and without graphite 9 of the 15 precursors didn't decompose below 650 °C. Most of the processes that grew the metal burn the ligands of Ru, Rh or Ir, and none confirms the model's growth from a chloride, or of a silicide or an aluminide. The model also missed our pass mark on published processes for Co, Cu, Ni, Pt, W and four nitrides, with no silicide or aluminide among them. They were listed beforehand, but the model was then changed after runs on closely related cycles, and a few weren't calculated. In rev-vdW-DF2 it grew the metal in 13 of 15 that did (7 if every adsorbate crowds every other, and 4 in RPBE), though two of those were only a Cu precursor's own decomposition. The count stayed at 13 until more of nitrogen's steps were added, which made it 14, but that came after these results had been seen, so the gain is no test. It grew the metal in just 2 of 12 more that had been set aside as poorer tests. It grew a conducting nitride in 2 of 10 that did, and only from 450 °C. Of 28 that gave an oxide, another nitride or nothing, it wrongly grew the conductor in 11 (4 with that crowding), and nothing in 14. With O₂ or O₃ as the only co-reactant, all 12 processes of Co, Cu, Ni and W really gave oxides, but it gave the metal in 7. It was off by a mean 122 K (23% of the absolute temperature; +89 K with its sign) in 11 lowest reported temperatures of growth, most of all on the nitrides, against 79 K for guessing their median. In 11 temperatures of decomposition, many only bounds and none on Cu or Ni, it was off by 264 K (51%; +264 K), or 135 K (26%; +84 K) with graphite, against 66 K. Those figures count as 650 °C the 2 that didn't grow below that, and the 7 that didn't decompose (1 with graphite)."], "members": [{"member": "Mo(110)", "note": "With O2 or O3 alone, all 12 checked published processes of Co, Cu, Ni and W gave oxides, which can't grow in these cycles, so the growth of metallic Mo is probably false. The precursor's carbon has no sink in the model's main runs, so any that stays shuts the face, and limits the growth by assumption. A lack of deposition by the precursor alone, or a window's upper end, is therefore no sign that it's stable. In the other limit, if its carbon can also become graphite with no barrier, which may be too easy, the precursor alone first goes on depositing at 525 °C in rev-vdW-DF2. Only bare C atoms and chains become graphite, so any other fragments can jam the face, and delay that by over 100 K. Near or below the simulated amounts of O*, DFT's layers rebuild the face or react, so their saturation is unsure, and a real face may go on reacting.", "rev-vdW-DF2": 0.0, "r²SCAN+rVV10": 0.0, "optB88-vdW": 0.0, "RPBE": 0.0}, {"member": "Mo(111)", "note": "With shared crowding, 0 K. The precursor's own deposition leaves 0 K of rev-vdW-DF2's window if its carbon can also become graphite with no barrier. At 375 °C rev-vdW-DF2 favours solid MoC after Mo(N(CH3)2)4, by 0.30 eV an atom; and MoO2 after O2, by 1.53 eV an atom. The model keeps such atoms on top, for another dose to remove, so a real film may be less pure, or that solid. With O2 or O3 alone, all 12 checked published processes of Co, Cu, Ni and W gave oxides, which can't grow in these cycles, so the growth of metallic Mo is probably false. The precursor's carbon has no sink in the model's main runs, so any that stays shuts the face, and limits the growth by assumption. A lack of deposition by the precursor alone, or a window's upper end, is therefore no sign that it's stable. In the other limit, if its carbon can also become graphite with no barrier, which may be too easy, the precursor alone first goes on depositing at 225 °C in rev-vdW-DF2. Only bare C atoms and chains become graphite, so any other fragments can jam the face, and delay that by over 100 K. MoO3 leaves as fast as its vapour pressure in the model allows at 625 to 650 °C in rev-vdW-DF2; 350 to 375 °C in RPBE. That rate is an upper bound, and the pressure can be several powers of ten off, so any etching, onset or end of growth there is unsure. Up to 400 °C the film is etched as MoO3 in only some functionals (350 to 400 °C in RPBE), so that may be their error. At 350 °C that gas's vapour pressure is about 1e-16 Pa in rev-vdW-DF2, 1e-20 Pa in r²SCAN+rVV10, 1e-17 Pa in optB88-vdW and 1e-5 Pa in RPBE. Near or below the simulated amounts of N* and O*, DFT's layers rebuild the face or react, so their saturation is unsure, and a real face may go on reacting.", "rev-vdW-DF2": 75.0, "r²SCAN+rVV10": 25.0, "optB88-vdW": 50.0, "RPBE": 0.0}, {"member": "Mo(321)", "note": "With shared crowding, 0 K. The precursor's own deposition leaves 0 K of rev-vdW-DF2's window if its carbon can also become graphite with no barrier. At 375 °C rev-vdW-DF2 favours solid MoC after Mo(N(CH3)2)4, by 0.31 eV an atom; and MoO2 after O2, by 1.53 eV an atom. The model keeps such atoms on top, for another dose to remove, so a real film may be less pure, or that solid. With O2 or O3 alone, all 12 checked published processes of Co, Cu, Ni and W gave oxides, which can't grow in these cycles, so the growth of metallic Mo is probably false. In the model all sites are alike, and each fragment and top has the best place that was found, so on this face every site can act as the step's edge, and the terraces have no paths of their own. The precursor's carbon has no sink in the model's main runs, so any that stays shuts the face, and limits the growth by assumption. A lack of deposition by the precursor alone, or a window's upper end, is therefore no sign that it's stable. In the other limit, if its carbon can also become graphite with no barrier, which may be too easy, the precursor alone first goes on depositing at 300 °C in rev-vdW-DF2. Only bare C atoms and chains become graphite, so any other fragments can jam the face, and delay that by over 100 K. Near or below the simulated amounts of C* and O*, DFT's layers rebuild the face or react, so their saturation is unsure, and a real face may go on reacting.", "rev-vdW-DF2": 75.0, "r²SCAN+rVV10": 25.0, "optB88-vdW": 50.0, "RPBE": 0.0}], "agreement": {"margin": 25.0, "all methods but RPBE": {"on_each_member's_sign": {"agree": 0, "disagree": 0, "too_close_to_tell": 3}, "on_each_pair's_order": {"agree": 0, "disagree": 0, "too_close_to_tell": 3}}, "all methods": {"on_each_member's_sign": {"agree": 0, "disagree": 0, "too_close_to_tell": 3}, "on_each_pair's_order": {"agree": 0, "disagree": 0, "too_close_to_tell": 3}}, "r²SCAN+rVV10 against rev-vdW-DF2": {"on_each_member's_sign": {"agree": 0, "disagree": 0, "too_close_to_tell": 3}, "on_each_pair's_order": {"agree": 0, "disagree": 0, "too_close_to_tell": 3}, "mean_difference": -33.3, "mean_absolute_difference_as_percent_of_the_mean_size": 66.7, "mean_absolute_difference_in_changes_between_members_as_percent_of_their_mean_size": 66.7}, "optB88-vdW against rev-vdW-DF2": {"on_each_member's_sign": {"agree": 2, "disagree": 0, "too_close_to_tell": 1}, "on_each_pair's_order": {"agree": 2, "disagree": 0, "too_close_to_tell": 1}, "mean_difference": -16.7, "mean_absolute_difference_as_percent_of_the_mean_size": 33.3, "mean_absolute_difference_in_changes_between_members_as_percent_of_their_mean_size": 33.3}, "RPBE against rev-vdW-DF2": {"on_each_member's_sign": {"agree": 0, "disagree": 0, "too_close_to_tell": 3}, "on_each_pair's_order": {"agree": 0, "disagree": 0, "too_close_to_tell": 3}, "mean_difference": -50.0, "mean_absolute_difference_as_percent_of_the_mean_size": 100.0, "mean_absolute_difference_in_changes_between_members_as_percent_of_their_mean_size": 100.0}}}]}